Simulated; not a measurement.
{"series": "Adsorption of compounds of Ru on TiN(111), with a full layer of O in the places of the next N, and H on one O in three, beyond DFT", "what_changes": "the ligands", "about": "These values are gathered from the members' own records, and the series may have further members that aren't given here. A pair of members is compared in the methods that have both. The methods disagree on it if two put it in opposite orders, each by more than any stated margin, and it's otherwise too close to tell if one is within that margin. Signs are counted likewise. A percentage is null where the mean size is within the margin. Agreement between methods doesn't show that they're right.", "quantities": [{"quantity": "adsorption energy, in eV", "methods_and_checks": ["Plane-wave PAW DFT, with one adsorbate in a periodic slab's cell. A learned potential proposed the poses, r²SCAN+rVV10 relaxed the best, and the other functionals took its lowest structure, which they relaxed again on metals and left as it was elsewhere, so another form may be lower in them. Each value is for the lowest structure found in which the adsorbate stays whole, counted from the clean slab and the free adsorbate, and is negative for binding. A member that reacted in every start, or in effect in its lowest structure, is missing. Reactions weren't searched for and no barrier was calculated, so a member with no remark on a lower product may be only metastable too. Members can also differ in their cell, as each one's coverage shows, and unlike surfaces in their slab's thickness and in how fully they're ended. The methods beyond DFT are single points on r²SCAN+rVV10's structures. The RPA takes the whole slab and PBEsol's orbitals, and rSE adds renormalised single excitations. A CCSD(T)-corrected value is RPA+rSE's on the slab, or failing that r²SCAN+rVV10's, plus CCSD(T)'s difference from it on a capped cluster."], "members": [{"member": "RuO4", "note": "1.1 per nm²; O bonded to the surface's Ti at 1.77 Å, with 1 Ru–O bond much stretched, with 6 Ti–N bonds of the slab opened; in r²SCAN+rVV10 its class is unchecked against measurements; its own record has a doubt; in RPA its class is unchecked against measurements", "RPA": -3.59, "r²SCAN+rVV10": -4.02, "rev-vdW-DF2": -3.03, "vdW-DF2": -4.83}, {"member": "RuCp2", "note": "1.1 per nm²; no bond to the surface; in r²SCAN+rVV10 its class is unchecked against measurements; in RPA its class is unchecked against measurements", "RPA": -0.83, "r²SCAN+rVV10": -0.94, "rev-vdW-DF2": -0.8, "vdW-DF2": -0.76}], "agreement": {"margin": 0.05, "all methods": {"on_each_member's_sign": {"agree": 2, "disagree": 0}, "on_each_pair's_order": {"agree": 1, "disagree": 0}}, "r²SCAN+rVV10 against RPA": {"on_each_member's_sign": {"agree": 2, "disagree": 0}, "on_each_pair's_order": {"agree": 1, "disagree": 0}, "mean_difference": -0.27, "mean_absolute_difference_as_percent_of_the_mean_size": 12.2, "mean_absolute_difference_in_changes_between_members_as_percent_of_their_mean_size": 11.6}, "rev-vdW-DF2 against RPA": {"on_each_member's_sign": {"agree": 2, "disagree": 0}, "on_each_pair's_order": {"agree": 1, "disagree": 0}, "mean_difference": 0.295, "mean_absolute_difference_as_percent_of_the_mean_size": 13.3, "mean_absolute_difference_in_changes_between_members_as_percent_of_their_mean_size": 19.2}, "vdW-DF2 against RPA": {"on_each_member's_sign": {"agree": 2, "disagree": 0}, "on_each_pair's_order": {"agree": 1, "disagree": 0}, "mean_difference": -0.585, "mean_absolute_difference_as_percent_of_the_mean_size": 29.6, "mean_absolute_difference_in_changes_between_members_as_percent_of_their_mean_size": 47.5}}}]}